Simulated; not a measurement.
{"property": "segregation of a dopant, solute or vacancy to a planar fault", "host": "HfN", "host_structure": "rock-salt", "fault": "coherent twin boundary through the cations on (1 1 1)", "guest": "Pt on a site of Hf", "series": ["Guests on sites of Hf at the coherent twin boundary through the cations on (1 1 1) in rock-salt HfN"], "definition": "A segregation energy is that of the cell with the guest at a site, less that with it at the reference, 7.9 Å from the fault's middle. A negative one means that the fault binds the guest. The crystal is mirrored across the boundary.", "method": "r²SCAN, with plane waves and PAW, in a fixed periodic cell of 252 sites, in which the faults lie 18 Å apart and the guest 9.6 Å from its images. The learned potential PET-MAD, which knows no charge, relaxed 12 starts, with the guest or its neighbours pushed off each site. r²SCAN relaxed every atom, from each ideal site and from a form off it, keeping each start's symmetry. The plane waves faded out smoothly about a cutoff of 570 eV, with Gaussian smearing of 0.2 eV, and energies are taken to zero width. It was relaxed on 3×3×1 k-points, and its energy is on 8×8×2. The DFT code's search for lower electronic states ran on each final structure, on the coarser mesh, and included magnetic ones. PBEsol and RPBE repeated the main sites as single points on r²SCAN's structures, at 480 and 480 eV. The structures were scaled by 0.995 for PBEsol and 1.011 for RPBE, which brings the pure host to that functional's own volume. There is no spin–orbit coupling, and no vibration or temperature. Neighbours are listed out to 2.76 Å, or to 1.22 times the nearest one's distance if that is more. The guest was also pushed 0.3 Å and relaxed again, at the twin's own site along the normal and both ways in the plane, and at the farthest site along the normal.", "known_errors": "These segregation energies haven't been checked against measurements. Wider or longer cells, or denser k-meshes, moved the energies of ten substitutional solutes in nonmagnetic elemental metals by 0.005 eV (5%) on average, and at most by 0.02. Larger cells weren't tried in compounds. A search with three times the starts and no symmetry changed one of 13 cases drawn at random, none of them an interstitial, by over 0.01 eV. That was Ni in TiN, by 0.06, which can leave its site in several directions. A metal's expansion is an estimate, corrected by the finer mesh's stress and a guessed stiffness, and can differ by 0.05 Å from its relaxed structure's.", "doubts": ["Some of these results are doubtful; see the notes after them."], "segregation_energy_on_the_site_nearest_the_fault's_middle_eV": {"r2SCAN": 0.402, "PBEsol": -0.027, "RPBE": 0.198}, "agreement": "The methods disagree on the sign. They span 0.429, or 205% of their mean size.", "lowest_site_near_the_fault": {"height_ang": -2.65, "segregation_energy_eV": {"r2SCAN": 0.276, "PBEsol": 0.192, "RPBE": 0.216}}, "sites": [{"height_ang": 0.0, "segregation_energy_eV": {"r2SCAN": 0.402, "PBEsol": -0.027, "RPBE": 0.198}, "r2SCAN": {"without_the_guest": {"neighbours_ang": "6 N at 2.313", "bader_charge_e": 1.76}, "neighbours_ang": "3 N at 2.204, 3 Hf at 2.754", "move_off_the_site_ang": 0.61, "bader_charge_e": -0.3, "segregation_on_the_coarser_mesh_eV": 0.245}}, {"height_ang": -2.65, "segregation_energy_eV": {"r2SCAN": 0.276, "PBEsol": 0.192, "RPBE": 0.216}, "r2SCAN": {"without_the_guest": {"neighbours_ang": "3 N at 2.235, 3 N at 2.255", "bader_charge_e": 2.11}, "neighbours_ang": "2 N at 2.067, 1 N at 2.530, 1 Hf at 2.563, 1 N at 2.590", "move_off_the_site_ang": 0.8, "bader_charge_e": -0.17, "segregation_on_the_coarser_mesh_eV": 0.311}}, {"height_ang": -5.28, "segregation_energy_eV": {"r2SCAN": -0.179}, "r2SCAN": {"without_the_guest": {"neighbours_ang": "3 N at 2.259, 3 N at 2.279", "bader_charge_e": 2.0}, "neighbours_ang": "2 N at 2.068, 1 N at 2.554, 1 Hf at 2.582, 1 N at 2.599", "move_off_the_site_ang": 0.78, "bader_charge_e": -0.18, "segregation_on_the_coarser_mesh_eV": -0.262}}, {"height_ang": -7.87, "role": "the reference", "stands_at_eV": 0.0, "r2SCAN": {"without_the_guest": {"neighbours_ang": "3 N at 2.257, 3 N at 2.265", "bader_charge_e": 2.03}, "neighbours_ang": "2 N at 2.063, 1 N at 2.562, 1 Hf at 2.574, 1 N at 2.585", "move_off_the_site_ang": 0.79, "bader_charge_e": -0.19}}], "change_in_the_fault's_energy_for_each_percent_of_those_sites_mJ_per_m2": {"about": "It's an estimate for dilute guests spread at random, with no segregation. One part sums the energies on the 3 atomic planes of Hf nearest the fault, and is uncertain by about 9.7, from the reference alone. The other is from the fault's own stress, as each per cent changes the lattice by +0.093%, taken as alike along all axes.", "r2SCAN": 22.9, "its_parts": {"from_the_sites": 17.2, "from_the_lattice": 5.7}}, "relaxation_volume_at_the_reference_from_the_cell's_pressure_r2SCAN_ang3": 6.5, "clean_fault_r2SCAN": {"energy_mJ_per_m2": -98.4, "expansion_along_the_normal_ang": 0.09, "volume_for_each_site_ang3": 11.64}, "perfect_crystal_r2SCAN": {"space_group": "Fm-3m (225)", "unstrained_cell_to_which_the_indices_refer": {"a_ang": 4.526, "b_ang": 4.526, "c_ang": 4.526, "alpha": 90.0, "beta": 90.0, "gamma": 90.0}, "bulk_modulus_at_fixed_shape_and_sites_GPa": 282}, "structures_r2SCAN": {"about": "The atoms are those nearest the guest, in Å from it, with z along the fault's normal.", "cell_ang": [[9.6, 0.0, 0.0], [-4.8, 8.314, 0.0], [0.0, 0.0, 36.737]], "at_a_height_of_0.0_ang": ["Pt 0.000 0.000 0.000", "N -1.778 -1.027 0.802", "N 0.000 2.053 0.802", "N 1.778 -1.027 0.802", "Hf 1.604 0.926 2.038", "Hf 0.000 -1.852 2.038", "Hf -1.604 0.926 2.038", "N -1.684 -0.972 -2.081", "N 0.000 1.945 -2.081", "N 1.684 -0.972 -2.081", "Hf 1.562 2.778 -0.632", "Hf -1.625 -2.742 -0.632", "Hf 3.187 -0.037 -0.632", "Hf 1.625 -2.742 -0.632", "Hf -3.187 -0.037 -0.632", "Hf -1.562 2.778 -0.632", "N 0.000 0.000 3.341", "Hf 1.566 0.904 -3.223", "Hf 0.000 -1.809 -3.223", "Hf -1.566 0.904 -3.223", "N 3.178 1.835 0.767", "N 0.000 -3.670 0.767", "N -3.178 1.835 0.767", "N 3.181 1.837 -1.999", "N 0.000 -3.674 -1.999", "N -3.181 1.837 -1.999"], "at_the_reference": ["Pt 0.000 0.000 0.000", "N -1.864 -0.521 -0.714", "N 1.864 -0.521 -0.714", "N 0.000 2.465 -0.699", "Hf 0.000 -1.498 -2.093", "N 0.000 -1.491 2.112", "Hf 1.575 1.369 -1.950", "Hf -1.575 1.369 -1.950", "Hf -1.568 -2.298 0.671", "Hf 1.568 -2.298 0.671", "N 1.656 1.427 2.040", "N -1.656 1.427 2.040", "Hf 3.158 0.477 0.706", "Hf -3.158 0.477 0.706", "N 0.000 0.427 -3.292", "N 0.000 -3.273 -0.673", "Hf 1.572 3.169 0.671", "Hf -1.572 3.169 0.671", "Hf -1.579 -0.445 3.215", "Hf 1.579 -0.445 3.215", "Hf 0.000 2.267 3.209", "N 3.199 2.286 -0.658", "N -3.199 2.286 -0.658", "N 3.199 -1.404 1.947", "N -3.199 -1.404 1.947", "Hf 3.240 -1.441 -2.039", "Hf -3.240 -1.441 -2.039"]}, "notes_on_the_results": {"doubts": ["The two farthest sites differ by 0.179 eV, or 45% of the largest energy near the fault, so the reference is that uncertain.", "The guest lies 0.79 Å off its site at the reference, and not every direction was tried at each site. "]}, "run_times": ["r²SCAN relaxation of the perfect crystal, in the DFT code (2 atoms): 21 s on 8 vCPUs (AMD EPYC).", "a search of a boundary's structures on the learned potential PET-MAD (28 atoms): 53 s on 16 vCPUs (AMD EPYC).", "r²SCAN relaxation of a fault, with single points of it and of the perfect crystal, in the DFT code (28 atoms): 845 s on 16 vCPUs (AMD EPYC).", "a search of a guest's sites and forms on the learned potential PET-MAD (252 atoms): 176 s on 16 vCPUs (AMD EPYC).", "r²SCAN runs of the wide cell without a guest, in the DFT code, 2 runs (252 atoms): 205 to 1,404 s each on 16 vCPUs (AMD EPYC).", "r²SCAN relaxation and single point of a guest at one site, in the DFT code, 8 runs (252 atoms): 109 to 176 s each on one H100.", "r²SCAN relaxation and single point of a guest at one site, in the DFT code, 4 runs (252 atoms): 2,760 to 4,040 s each on 32 vCPUs (AMD EPYC).", "PBEsol search for the perfect crystal's volume, in the DFT code (2 atoms): 9 s on 8 vCPUs (AMD EPYC).", "PBEsol single points on r²SCAN's structures, in the DFT code, 3 runs (252 atoms): 74 to 79 s each on one H100.", "RPBE search for the perfect crystal's volume, in the DFT code (2 atoms): 13 s on 8 vCPUs (AMD EPYC).", "RPBE single points on r²SCAN's structures, in the DFT code, 2 runs (252 atoms): 78 s each on one H100.", "RPBE single points on r²SCAN's structures, in the DFT code (252 atoms): 1,881 s on 32 vCPUs (Intel Xeon 6975P-C)."]}